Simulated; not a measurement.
{"property": "ideal shear strength", "host": "ZrN", "host_structure": "rock-salt", "load": "shear on (1 1 0) along [1 -1 0]", "hydrostatic_pressure_GPa": 8, "series": ["The ideal strength of rock-salt ZrN in shear on (1 1 0) along [1 -1 0], by pressure"], "definition": "The crystal's (1 1 0) planes, whose normal is z, are sheared evenly towards [1 -1 0], which is x, with its atoms and the other five stresses relaxed. The pressure, which is negative in tension, is applied first and kept. Strains are from that state, and stresses are beyond it. The ideal strength is the first peak of the true stress against the engineering strain, along a path that keeps the cell's periodicity and the symmetry that the load leaves. It is an upper bound for a crystal with no defects, and real ones usually fail far below it.", "method": "r²SCAN, PBEsol and RPBE each relaxed the crystal and followed its own path, in VASP 6.6.1 (a patched build), in a cell of 2 atoms with 5,832 k-points and Methfessel–Paxton smearing of 0.2 eV. All values are from plane waves to 600 eV and the PAW datasets Zr_sv_GW and N_GW_new. Stresses were corrected for the basis's Pulay stress. An optimiser of ours relaxed whatever the load's symmetry leaves free, until what was left should change the stress by about 1% or 0.02 GPa, though a point, even the peak, can be some 6% high where the crystal is about to give way. The highest point was then nudged, within that symmetry, and relaxed again more tightly. A fall of under 2% or 0.12 GPa isn't counted as a peak. The peak is the highest calculated point, so its strain can be off by half a step, and its stress can be about 2% low. The runs had no spin, and at the highest stress a start from parallel moments found no lower state. r²SCAN's path was tested near its highest stress, and further back if it was unstable there. The test took the phonons by finite displacements (Phonopy), at the 16 wavevectors of a supercell of 32 atoms with 192 k-points, and long waves in every direction from the elastic constants under that stress. It misses instabilities at other wavevectors, and any that has healed by that strain. Wavevectors are in the conventional cell's reciprocal vectors. There is no spin–orbit coupling, zero-point motion or temperature.", "known_errors": "Values of this sort haven't been checked against measurements. In a sample of cases, a finer k-mesh with less smearing moved most peaks by under 1%, but several metals' by up to 7%. Where a curve pauses, the mesh can also decide whether that pause counts as the first peak, and so change the value severalfold. Single points in a second code, our DFT code, on the same structures gave most peak stresses within 2%, and all over 1 GPa within 6%. A metal's first slope is less certain than its peak. ", "peak_stress_GPa": {"r2SCAN": 31.6, "PBEsol": 33.3, "RPBE": 27.7}, "agreement": "The methods span 5.6 GPa, or 18% of their mean size.", "strain_at_the_peak_percent": {"r2SCAN": 21.0, "PBEsol": 21.0, "RPBE": 21.0}, "how_the_path_ends": {"r2SCAN, PBEsol and RPBE": "The stress passes through a smooth peak."}, "earlier_instability": "In r²SCAN the path becomes unstable at about 12.0% strain and 26.2 GPa, which is 83% of its highest stress, by a soft phonon at q = (1, 0, 0). Beyond that the crystal would leave this path. It may fail there, or turn into a less symmetric form that carries more, which wasn't followed.", "unstrained_crystal": {"space_group": "Fm-3m (225)", "conventional_cell_to_which_the_indices_refer": {"r2SCAN": {"a_ang": 4.542}, "PBEsol": {"a_ang": 4.511}, "RPBE": {"a_ang": 4.571}}, "structure_r2SCAN": {"cell_ang": [[-1.606, -2.271, 1.606], [1.606, -2.271, 1.606], [0.0, 0.0, 3.212]], "atoms_ang": ["Zr 0.000 0.000 0.000", "N 0.000 -2.271 3.212"]}}, "path_r2SCAN": {"columns": ["strain_percent", "stress_GPa", "enthalpy_meV_per_atom", "volume_change_percent", "strain_along_z_percent", "the_Zr–N_bond_that_stretches_most_ang"], "rows": ["0.0 | 0.0 | 0.0 | 0.0 | 0.0 | 2.271", "1.4 | 3.38 | 1.7 | 0.0 | 0.0 | 2.288", "3.5 | 8.47 | 10.8 | 0.2 | 0.2 | 2.314", "7.0 | 16.8 | 43.2 | 0.8 | 0.8 | 2.361", "10.5 | 23.9 | 95.4 | 1.7 | 1.8 | 2.414", "14.0 | 29.2 | 164.1 | 2.9 | 3.4 | 2.47", "17.5 | 31.3 | 242.1 | 4.4 | 5.4 | 2.532", "21.0 | 31.6 | 322.1 | 6.0 | 7.6 | 2.596", "24.5 | 30.8 | 401.0 | 7.8 | 9.8 | 2.661"]}, "tests_of_stability_r2SCAN": {"columns": ["strain_percent", "lowest_phonon", "stiffness_of_the_softest_long_wave_GPa"], "rows": ["10.5 | 2.69 THz at q = (0.5, 0, -0.5) | 85.4", "14.0 | 4.13i THz at q = (1, 0, 0) | 59.8", "17.5 | 7.38i THz at q = (1, 0, 0) | 22.8"]}, "path_PBEsol_strain_percent_and_stress_GPa": "0.0 0.0; 1.4 3.63; 3.5 9.11; 7.0 18.0; 10.5 25.6; 14.0 31.0; 17.5 33.0; 21.0 33.3; 24.5 32.3", "path_RPBE_strain_percent_and_stress_GPa": "0.0 0.0; 1.4 3.07; 3.5 7.72; 7.0 15.3; 10.5 21.7; 14.0 26.1; 17.5 27.5; 21.0 27.7; 24.5 26.7", "at_the_highest_stress_r2SCAN": {"space_group": "C2/m (12)", "stresses_xx_yy_zz_yz_xz_xy_GPa_tension_positive": [-0.01, 0.0, 0.0, 0.0, 31.6, 0.0], "bonds_in_the_cell_with_their_lengths_unstrained_and_here_ang": ["2 Zr–N: 2.27 to 2.60", "2 Zr–N: 2.27 to 2.25", "2 Zr–N: 2.27 to 2.14"], "structure": {"cell_ang": [[-1.263, -2.247, 1.727], [1.937, -2.247, 1.727], [0.675, 0.0, 3.455]], "atoms_ang": ["Zr 0.000 0.000 0.000", "N 0.675 -2.247 3.455"]}}, "run_times": ["r²SCAN relaxation of the crystal, in VASP, 2 runs (2 atoms): 69 to 193 s each on 16 vCPUs (AMD EPYC).", "r²SCAN relaxations along the path, in VASP, 2 runs (2 atoms): 649 to 1,260 s each on 16 vCPUs (AMD EPYC, Intel Xeon).", "r²SCAN single point at the peak, and a trial of moments, in VASP (2 atoms): 363 s on 16 vCPUs (Intel Xeon).", "r²SCAN phonons and stiffness of the unstrained crystal, in VASP (32 atoms): 1,596 s on 32 vCPUs (AMD EPYC).", "r²SCAN phonons and stiffness of the strained crystal, in VASP, 3 runs (32 atoms): 5,376 to 5,689 s each on 32 vCPUs (AMD EPYC, Intel Xeon).", "PBEsol relaxation of the crystal, in VASP (2 atoms): 40 s on 16 vCPUs (AMD EPYC).", "PBEsol relaxations along the path, in VASP (2 atoms): 684 s on 16 vCPUs (Intel Xeon).", "RPBE relaxation of the crystal, in VASP (2 atoms): 21 s on 16 vCPUs (AMD EPYC).", "RPBE relaxations along the path, in VASP (2 atoms): 604 s on 16 vCPUs (AMD EPYC)."]}